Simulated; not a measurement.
{"formula": "YScGa", "space_group": "Pnma", "property": "Bader charges", "method": {"name": "r²SCAN, with Bader's analysis of the density", "program": "our DFT code", "known_error": "In our tests on over 100 crystals, our DFT code's and VASP's mean charges of an element differed by 0.01 e in the median, and by about 0.3 e at most, in perchlorates, where our DFT code's match a calculation with all the electrons."}, "notes": ["A Bader charge is not an oxidation state: in a salt it's usually smaller, and in an alloy it also counts how the atoms share the space.", "Our own script averages the atoms' charges, and gives any maximum of the density on a bond between two like atoms of a non-metal or metalloid to those atoms.", "Electrons between the atoms, as in an electride, count as an atom's unless the density has a maximum there.", "The remaining notes are on the crystal's structure and ground state.", "r²SCAN can give a metal moments that are too large, or that the real one lacks, and can choose the wrong order."], "caution": "The crystal's structure or ground state is in some doubt; see the notes after the results.", "values": {"mean_charges_e": {"Y": 1.43, "Sc": 1.2, "Ga": -2.63}, "mean_basin_volumes_Å3": {"Y": 19.2, "Sc": 15.2, "Ga": 37.5}}, "structure": {"cell": {"a": 7.64, "b": 4.248, "c": 8.865}, "sites": [["Y", "4c", 0.0302, 0.25, 0.1683], ["Sc", "4c", 0.1379, 0.25, 0.5622], ["Ga", "4c", 0.2662, 0.25, 0.8676]], "relaxed_in": "r²SCAN", "starting_structure": "a guess, made by putting other elements into another crystal's structure, and relaxing or resizing it with learned potentials"}, "ground_state": {"method": "r²SCAN", "program": "our DFT code", "energy_above_hull_meV_per_atom": 0, "magnetic_order": "ferromagnetic"}, "notes_on_the_results": {"notes": ["The remaining notes are on the crystal's structure and ground state.", "Learned potentials relaxed some other structures of this formula and put them higher, and DFT didn't calculate them, so one may still be lower."]}, "run_times": {"this_property": ["Our DFT code, r²SCAN single point with Bader charges (12 atoms, 320 k-points, spin-polarised): 61 s on 16 vCPUs (Intel Xeon)."]}}